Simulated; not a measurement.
{"formula": "Rb2Pd3P2", "space_group": "C2", "property": "Bader charges", "method": {"name": "r²SCAN+rVV10, with Bader's analysis of the density", "program": "our DFT code", "known_error": "In our tests on over 100 crystals, our DFT code's and VASP's mean charges of an element differed by 0.01 e in the median, and by about 0.3 e at most, in perchlorates, where our DFT code's match a calculation with all the electrons."}, "notes": ["Sites are numbered by element in the order of the structure's list, and are given only where an element's atoms differ by 0.05 e or more.", "A Bader charge is not an oxidation state: in a salt it's usually smaller, and in an alloy it also counts how the atoms share the space.", "Our own script averages the atoms' charges, and gives any maximum of the density on a bond between two like atoms of a non-metal or metalloid to those atoms.", "Electrons between the atoms, as in an electride, count as an atom's unless the density has a maximum there."], "structure": {"cell": {"a": 12.307, "b": 4.396, "c": 6.622, "beta": 100.75}, "sites": [["Rb", "4c", 0.1171, 0, 0.3646], ["Pd", "2a", 0, 0.5488, 0], ["Pd", "4c", 0.1921, 0.8516, 0.9164], ["P", "4c", 0.1345, 0.3489, 0.8476]], "relaxed_in": "r²SCAN+rVV10", "starting_structure": "a guess, made by putting other elements into another crystal's structure, and relaxing or resizing it with learned potentials"}, "values": {"mean_charges_e": {"Rb": 0.76, "Pd": -0.26, "P": -0.37}, "charges_of_unlike_sites_e": {"Pd1": -0.33, "Pd2": -0.22}, "mean_basin_volumes_Å3": {"Rb": 28.6, "Pd": 23.0, "P": 24.9}}, "ground_state": {"method": "r²SCAN+rVV10", "program": "our DFT code", "energy_above_hull_meV_per_atom": 0, "magnetic_order": "none"}, "notes_on_the_results": {"notes": ["The remaining notes are on the crystal's structure and ground state.", "The crystal's relaxation began in space group P1 with 7 atoms in the primitive cell, and ended within 0.03 Å of the higher symmetry of space group C2."]}, "run_times": {"this_property": ["Our DFT code, r²SCAN+rVV10 single point with Bader charges (7 atoms, 560 k-points): 37 s on 16 vCPUs (Intel Xeon)."]}}